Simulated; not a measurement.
{"formula": "Ba5Sn2Sb6", "space_group": "Pbam", "property": "Bader charges", "method": {"name": "r²SCAN+rVV10, with Bader's analysis of the density", "program": "our DFT code", "known_error": "In our tests on over 100 crystals, our DFT code's and VASP's mean charges of an element differed by 0.01 e in the median, and by about 0.3 e at most, in perchlorates, where our DFT code's match a calculation with all the electrons."}, "notes": ["Sites are numbered by element in the order of the structure's list, and are given only where an element's atoms differ by 0.05 e or more.", "A Bader charge is not an oxidation state: in a salt it's usually smaller, and in an alloy it also counts how the atoms share the space.", "Our own script averages the atoms' charges, and gives any maximum of the density on a bond between two like atoms of a non-metal or metalloid to those atoms.", "The values leave out spin–orbit coupling."], "caution": "The crystal's structure or ground state is in some doubt; see the notes after the results.", "structure": {"cell": {"a": 13.806, "b": 15.577, "c": 4.654}, "sites": [["Ba", "2a", 0, 0, 0], ["Ba", "4g", 0.1231, 0.2428, 0], ["Ba", "4g", 0.1297, 0.5687, 0], ["Sn", "4h", 0.216, 0.8968, 0.5], ["Sb", "4g", 0.1342, 0.8067, 0], ["Sb", "4h", 0.078, 0.4014, 0.5], ["Sb", "4h", 0.1728, 0.0759, 0.5]], "relaxed_in": "r²SCAN+rVV10", "starting_structure": "a guess, made by putting other elements into another crystal's structure, and relaxing or resizing it with learned potentials"}, "values": {"mean_charges_e": {"Ba": 1.31, "Sn": 0.21, "Sb": -1.16}, "charges_of_unlike_sites_e": {"Sb1": -0.9, "Sb2": -1.24, "Sb3": -1.33}, "mean_basin_volumes_Å3": {"Ba": 29.9, "Sn": 30.4, "Sb": 48.3}}, "ground_state": {"method": "r²SCAN+rVV10", "program": "our DFT code", "energy_above_hull_meV_per_atom": 0, "magnetic_order": "none"}, "notes_on_the_results": {"notes": ["The remaining notes are on the crystal's structure and ground state.", "In r²SCAN+rVV10, a gap as narrow as this crystal's is often half the real one, or less."]}, "run_times": {"this_property": ["Our DFT code, r²SCAN+rVV10 single point with Bader charges (26 atoms, 96 k-points): 79 s on 16 vCPUs (Intel Xeon)."]}}